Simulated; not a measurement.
{"series": "Interstitials at the 1/2⟨111⟩ edge dislocation in Nb", "what_changes": "the defect", "about": "These values are gathered from the members' own records, and the series may have further members that aren't given here. A pair of members is compared in the methods that have both. The methods disagree on it if two put it in opposite orders, each by more than any stated margin, and it's otherwise too close to tell if one is within that margin. Signs are counted likewise. A percentage is null where the mean size is within the margin. Agreement between methods doesn't show that they're right.", "quantities": [{"quantity": "the binding energy at the best place found, in eV (positive for attraction)", "methods_and_checks": ["Plane-wave PAW DFT, on periodic arrays of dislocations 1 to 4 nm apart. PBEsol relaxed the structures, or RPBE those of Fe, Co and Ni, and the other methods are single points. This kind of calculation narrowly missed its check against measurements. r²SCAN gave 9 of 13 bindings within a factor of 1.5 (median error 18%), while H in Al, N in Fe, O in Ta and Ag in Al were 36 to 70% too weak. Differences between like cases had 13 of 16 signs right, but a median error of 53%, where 50% was allowed. That covers only the hosts Al, Fe, Ni, Cu, Ag, Ta and W."], "members": [{"member": "H", "PBEsol": 0.18, "r²SCAN": 0.16, "RPBE": 0.16}, {"member": "He", "PBEsol": 0.54, "r²SCAN": 0.5, "RPBE": 0.6}, {"member": "B", "PBEsol": 0.99, "r²SCAN": 0.86, "RPBE": 0.82}, {"member": "C", "PBEsol": 0.41, "r²SCAN": 0.34, "RPBE": 0.37}, {"member": "N", "PBEsol": 0.29, "r²SCAN": 0.22, "RPBE": 0.27}, {"member": "O", "PBEsol": 0.25, "r²SCAN": 0.16, "RPBE": 0.22}, {"member": "F", "PBEsol": 0.76, "r²SCAN": 0.58, "RPBE": 0.75}, {"member": "S", "PBEsol": 1.36, "r²SCAN": 1.16, "RPBE": 1.19}, {"member": "Cl", "PBEsol": 1.23, "r²SCAN": 1.06, "RPBE": 1.17}, {"member": "Nb", "note": "Its record lists doubts.", "PBEsol": 3.36, "r²SCAN": 3.13, "RPBE": 3.19}], "agreement": {"margin": 0.03, "all methods": {"on_each_member's_sign": {"agree": 10, "disagree": 0}, "on_each_pair's_order": {"agree": 43, "disagree": 0, "too_close_to_tell": 2}}, "r²SCAN against PBEsol": {"on_each_member's_sign": {"agree": 10, "disagree": 0}, "on_each_pair's_order": {"agree": 44, "disagree": 0, "too_close_to_tell": 1}, "mean_difference": -0.12, "mean_absolute_difference_as_percent_of_the_mean_size": 12.8, "mean_absolute_difference_in_changes_between_members_as_percent_of_their_mean_size": 9.1}, "RPBE against PBEsol": {"on_each_member's_sign": {"agree": 10, "disagree": 0}, "on_each_pair's_order": {"agree": 44, "disagree": 0, "too_close_to_tell": 1}, "mean_difference": -0.063, "mean_absolute_difference_as_percent_of_the_mean_size": 8.0, "mean_absolute_difference_in_changes_between_members_as_percent_of_their_mean_size": 9.5}}}]}